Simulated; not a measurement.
{"material": "F-43m ZnS(110) on Fm-3m CaTe(100)", "family": "junctions of semiconductors and insulators", "design": {"substrate": "CaTe", "film": "ZnS", "fit": 1}, "method": "One abrupt interface between two stoichiometric slabs in vacuum, at 0 K, with the film strained to the substrate. Indices are on the axes of each space group's standard setting. Each crystal was relaxed beforehand in r²SCAN+rVV10 in VASP. The learned potential PET-MAD ranked its faces and endings, and with D3 chose the arrangement, and but for magnetic metals and some other magnets set the film's thinning and inner displacements and each slab's far face, which DFT holds as they are. r²SCAN+rVV10 in our DFT code (PAW, 480 eV, dipole correction) relaxed up to 6 Å on each side of the interface, and the same atoms of each slab alone, for up to three pairs of endings. The values are those of the pair with the highest work of separation less the cost of its two cuts, which is the potential's less what the bare slabs gain in DFT. Band edges are those of the unstrained bulk crystals in HSE06, plus any spin–orbit shift from r²SCAN in VASP, lined up by the atoms' potentials in each slab's middle, and followed to the interface along any field there.", "check_against_measurements": {"summary": "The valence offsets were compared with published measurements on 103 pairs, whatever face was measured, and the conduction offsets on 40, many of them derived from measured gaps. They were 0.91 and 0.93 eV off (root mean square). Half of the valence offsets were within 0.38 eV, but 19 missed by over 1 eV, and the worst by 3.9 eV. Sorted afterwards, those with a face that is said to be made neutral by a partly filled plane, or with a warning of a field, did no better than predicting no change, and those with a gap of over 6 eV were about 1.2 eV off. The work and the dipole are unchecked. About a fifth of the library was added after this comparison: most of its magnets, ordered alloys and semimetals, every crystal of over 24 atoms, and those with Pr, Nd or a noble gas.", "properties": {"valence offset": {"bar": "missed, with a mean error in a change of 0.92 eV, against a bar of 0.35 and 1.76 for predicting no change", "least_change_taken_as_resolved": "0.95 eV"}, "conduction offset": {"bar": "missed, with a mean error in a change of 0.70 eV, against a bar of 0.35 and 1.42 for predicting no change", "least_change_taken_as_resolved": "0.95 eV"}}}, "known_limit": "Our DFT code often warns that a k-mesh, which is shifted off Γ, lacks the crystal's symmetry. For 107 bulk crystals with that warning, the HSE06 gaps were within 0.1 eV of VASP's. Its effect on the slabs is untested.", "warnings": ["Nothing tests how far the two crystals would react in time, or whether this interface could be grown. Other faces, endings or oxygen contents can give very different values."], "substrate": {"formula": "CaTe", "space_group": "Fm-3m", "lattice_lengths_A": [6.36, 6.36, 6.36], "face": "(100)", "cells_in_the_ending": 1, "outer_planes_before_relaxing": "CaTe, CaTe at 3.2 Å", "on_the_relaxed_bare_face": "each element's outermost atom lies at a depth of 0.0 Å for Te and 0.2 Å for Ca", "hse06_gap_eV": 2.02, "r2scan_rvv10_gap_without_spin_orbit_coupling_eV": 1.9, "spin_orbit_coupling_included": true, "bare_ionisation_energy_eV": 4.67, "bare_electron_affinity_eV": 2.64}, "film": {"formula": "ZnS", "space_group": "F-43m", "lattice_lengths_A": [5.37, 5.37, 5.37], "face": "(110)", "cells_in_the_ending": 1, "outer_planes_before_relaxing": "ZnS, ZnS at 1.9 Å", "on_the_relaxed_bare_face": "each element's outermost atom lies at a depth of 0.0 Å for S and 0.6 Å for Zn", "note": "The lattice lengths are the unstrained crystal's, and the bare levels the strained film's.", "hse06_gap_eV": 3.4, "r2scan_rvv10_gap_without_spin_orbit_coupling_eV": 2.7, "spin_orbit_coupling_included": true, "bare_ionisation_energy_eV": 6.78, "bare_electron_affinity_eV": 3.37}, "fit": "6 cells of ZnS(110) on 6 of CaTe(100), with [1-1-1] along [011], in 121.3 Å² and 192 atoms; the film is strained by +2.5% and −3.3% in the plane and +0.2% along its normal", "values": {"valence_offset_eV": -1.41, "conduction_offset_eV": -0.03, "work_of_separation_J_per_m2": 0.3, "shortest_distance_across_A": 2.76, "interface_dipole_eV": 0.7, "alignment": "between types I and II, as the two conduction edges are nearly level"}, "standard_errors": {}, "definitions": {"valence_offset_eV": "The film's valence edge less the substrate's.", "conduction_offset_eV": "The film's conduction edge less the substrate's.", "work_of_separation_J_per_m2": "The energy to part the interface into two relaxed slabs, with the film still strained.", "shortest_distance_across_A": "The shortest distance between an atom of the substrate and one of the film.", "interface_dipole_eV": "How far joining raises the film's levels against the substrate's, from where a common vacuum level puts them."}, "search": ["the learned potential PET-MAD, with D3's dispersion, relaxed 32 placings, and has a work of separation of 0.33 J/m² for this one", "CaTe ends, before relaxing and in one cell of its face, in CaTe, CaTe at 3.2 Å", "ZnS ends, before relaxing and in one cell of its face, in ZnS, ZnS at 1.9 Å"], "other_endings": [], "bonding": "shortest distance across 2.76 Å (Zn–Te, the film's atom first); contacts within 1.17 times their covalent radii and 0.7 Å of both atoms' shortest: Zn–Te 1.6 per nm² at 2.76–2.80 Å, S–Ca 3.3 per nm² at 3.05–3.21 Å", "structure": {"cell_A": [[8.994, 0.0, 0.0], [0.0, 13.491, 0.0], [0.0, 0.0, 50.4]], "symbols": "Ca Te Ca Te Ca Te Ca Te Ca Te Ca Te Ca Te Ca Te Ca Te Ca Te Ca Te Ca Te Ca Te Ca Te Ca Te Ca Te Ca Te Ca Te Ca Te Ca Te Ca Te Ca Te Ca Te Ca Te Ca Te Ca Te Ca Te Ca Te Ca Te Ca Te Ca Te Ca Te Ca Te Ca Te Ca Te Ca Te Zn S Zn S Zn S Zn S Zn S Zn S Zn S Zn S Zn S Zn S Zn S Zn S Zn S Zn S Zn S Zn S Zn S Zn S Zn S Zn S Zn S Zn S Zn S Zn S Zn S Zn S Zn S Zn S Zn S Zn S Zn S Zn S Zn S Zn S Zn S Zn S Zn S Zn S Zn S Zn S Zn S Zn S Zn S Zn S Zn S Zn S Zn S Zn S Zn S Zn S Zn S Zn S Zn S Zn S Zn S Zn S Zn S Zn S Zn S Zn S", "substrate_atoms": 72, "positions_from_the_learned_potential_A": [[2.25, 2.25, 7.26], [0.0, 13.49, 7.1], [0.01, 0.0, 10.3], [2.25, 2.25, 10.36], [2.25, 2.25, 13.51], [0.0, 0.0, 13.51], [0.0, 0.0, 16.69], [2.25, 2.25, 16.69], [2.26, 2.22, 19.85], [8.94, 0.04, 19.87], [0.0, 0.09, 23.12], [2.26, 2.2, 22.9], [2.25, 6.74, 7.26], [0.0, 4.5, 7.1], [0.01, 4.5, 10.3], [2.25, 6.75, 10.36], [2.25, 6.75, 13.51], [0.0, 4.5, 13.51], [0.0, 4.5, 16.69], [2.25, 6.75, 16.69], [2.27, 6.73, 19.89], [8.99, 4.49, 19.86], [0.04, 4.5, 22.94], [2.28, 6.8, 23.46], [2.25, 11.24, 7.26], [0.0, 8.99, 7.1], [0.01, 9.0, 10.3], [2.25, 11.24, 10.36], [2.25, 11.24, 13.51], [0.0, 8.99, 13.51], [0.0, 8.99, 16.69], [2.25, 11.24, 16.69], [2.21, 11.29, 19.82], [0.05, 8.95, 19.86], [8.96, 8.96, 23.08], [2.19, 11.31, 22.86], [6.75, 2.25, 7.26], [4.5, 13.49, 7.1], [4.5, 0.0, 10.3], [6.75, 2.25, 10.36], [6.75, 2.25, 13.51], [4.5, 0.0, 13.51], [4.5, 0.0, 16.69], [6.75, 2.25, 16.69], [6.69, 2.25, 19.91], [4.53, 13.47, 19.85], [4.5, 13.38, 23.03], [6.6, 2.32, 23.27], [6.75, 6.74, 7.26], [4.5, 4.5, 7.1], [4.5, 4.5, 10.3], [6.75, 6.75, 10.36], [6.75, 6.75, 13.51], [4.5, 4.5, 13.51], [4.5, 4.5, 16.69], [6.75, 6.75, 16.69], [6.73, 6.75, 19.83], [4.48, 4.51, 19.92], [4.47, 4.56, 23.26], [6.75, 6.77, 22.87], [6.75, 11.24, 7.26], [4.5, 8.99, 7.1], [4.5, 9.0, 10.3], [6.75, 11.24, 10.36], [6.75, 11.24, 13.51], [4.5, 8.99, 13.51], [4.5, 8.99, 16.69], [6.75, 11.24, 16.69], [6.79, 11.22, 19.9], [4.47, 9.0, 19.83], [4.49, 9.11, 22.92], [6.83, 11.2, 23.05], [0.26, 6.78, 42.72], [2.41, 7.04, 43.3], [6.07, 8.25, 41.36], [8.37, 8.25, 41.25], [0.07, 7.1, 39.34], [8.38, 4.86, 39.39], [3.07, 5.99, 37.47], [8.37, 8.25, 37.47], [0.07, 7.11, 35.57], [2.37, 7.13, 35.57], [6.06, 8.23, 33.66], [8.37, 8.25, 33.66], [0.07, 7.11, 31.76], [8.37, 4.88, 31.76], [6.07, 8.24, 29.87], [8.37, 8.22, 29.83], [0.1, 7.08, 27.9], [8.33, 4.85, 27.93], [6.26, 7.87, 26.41], [8.44, 8.23, 25.95], [0.26, 0.03, 42.72], [2.41, 0.3, 43.3], [6.07, 1.5, 41.36], [8.37, 1.51, 41.25], [0.07, 0.35, 39.34], [8.38, 11.61, 39.39], [3.07, 12.73, 37.47], [8.37, 1.51, 37.47], [0.07, 0.36, 35.57], [2.37, 0.38, 35.57], [6.06, 1.49, 33.66], [8.37, 1.51, 33.66], [0.07, 0.36, 31.76], [8.37, 11.62, 31.76], [6.05, 1.49, 29.83], [8.35, 1.53, 29.88], [0.09, 0.34, 28.04], [8.32, 11.64, 28.02], [6.26, 1.46, 25.95], [8.56, 1.28, 26.02], [3.26, 9.03, 42.72], [5.4, 9.29, 43.3], [0.07, 10.49, 41.36], [2.37, 10.5, 41.25], [3.07, 9.35, 39.34], [2.38, 7.11, 39.39], [6.06, 8.23, 37.47], [2.37, 10.5, 37.47], [3.07, 9.36, 35.57], [5.37, 9.38, 35.57], [0.07, 10.48, 33.66], [2.37, 10.5, 33.66], [3.07, 9.36, 31.76], [2.37, 7.13, 31.76], [0.05, 10.45, 29.91], [2.36, 10.51, 29.89], [3.1, 9.33, 28.04], [2.37, 7.13, 27.98], [0.28, 10.2, 26.61], [2.45, 10.38, 26.13], [3.26, 2.28, 42.72], [5.4, 2.54, 43.3], [0.07, 3.75, 41.36], [2.37, 3.76, 41.25], [3.07, 2.6, 39.34], [2.38, 0.37, 39.39], [6.06, 1.49, 37.47], [2.37, 3.75, 37.47], [3.07, 2.61, 35.57], [5.37, 2.63, 35.57], [0.07, 3.74, 33.66], [2.37, 3.75, 33.66], [3.07, 2.61, 31.76], [2.37, 0.38, 31.76], [0.08, 3.75, 29.88], [2.39, 3.74, 29.85], [3.14, 2.69, 27.89], [2.38, 0.44, 28.06], [0.32, 3.33, 26.56], [2.42, 3.82, 26.02], [6.26, 11.28, 42.72], [8.4, 11.54, 43.3], [3.07, 12.74, 41.36], [5.37, 12.75, 41.25], [6.07, 11.6, 39.34], [5.38, 9.36, 39.39], [0.07, 10.48, 37.47], [5.37, 12.75, 37.47], [6.06, 11.61, 35.57], [8.37, 11.62, 35.57], [3.07, 12.73, 33.66], [5.37, 12.75, 33.66], [6.06, 11.61, 31.76], [5.37, 9.38, 31.76], [3.1, 12.73, 29.92], [5.39, 12.73, 29.81], [6.02, 11.67, 27.79], [5.41, 9.38, 27.92], [3.17, 12.45, 26.56], [5.27, 12.84, 25.89], [6.26, 4.53, 42.72], [8.4, 4.79, 43.3], [3.07, 6.0, 41.36], [5.37, 6.01, 41.25], [6.07, 4.85, 39.34], [5.38, 2.62, 39.39], [0.07, 3.74, 37.47], [5.37, 6.0, 37.47], [6.06, 4.86, 35.57], [8.37, 4.88, 35.57], [3.07, 5.99, 33.66], [5.37, 6.0, 33.66], [6.06, 4.86, 31.76], [5.37, 2.63, 31.76], [3.07, 5.97, 29.87], [5.38, 6.0, 29.85], [5.99, 4.84, 27.92], [5.44, 2.59, 27.85], [2.99, 6.05, 26.05], [5.31, 5.88, 25.99]], "relaxed_positions_A": [[2.25, 2.25, 7.26], [0.0, 13.49, 7.1], [0.01, 0.0, 10.3], [2.25, 2.25, 10.36], [2.25, 2.25, 13.51], [0.0, 0.0, 13.51], [0.0, 0.0, 16.69], [2.25, 2.25, 16.69], [2.26, 2.22, 19.84], [8.93, 0.05, 19.88], [0.0, 0.08, 23.1], [2.25, 2.21, 22.91], [2.25, 6.74, 7.26], [0.0, 4.5, 7.1], [0.01, 4.5, 10.3], [2.25, 6.75, 10.36], [2.25, 6.75, 13.51], [0.0, 4.5, 13.51], [0.0, 4.5, 16.69], [2.25, 6.75, 16.69], [2.27, 6.73, 19.85], [8.99, 4.5, 19.87], [0.02, 4.51, 22.93], [2.27, 6.8, 23.5], [2.25, 11.24, 7.26], [0.0, 8.99, 7.1], [0.01, 9.0, 10.3], [2.25, 11.24, 10.36], [2.25, 11.24, 13.51], [0.0, 8.99, 13.51], [0.0, 8.99, 16.69], [2.25, 11.24, 16.69], [2.21, 11.29, 19.81], [0.05, 8.96, 19.86], [8.95, 8.97, 23.05], [2.19, 11.31, 22.88], [6.75, 2.25, 7.26], [4.5, 13.49, 7.1], [4.5, 0.0, 10.3], [6.75, 2.25, 10.36], [6.75, 2.25, 13.51], [4.5, 0.0, 13.51], [4.5, 0.0, 16.69], [6.75, 2.25, 16.69], [6.69, 2.26, 19.87], [4.53, 13.48, 19.85], [4.49, 13.4, 23.02], [6.6, 2.32, 23.3], [6.75, 6.74, 7.26], [4.5, 4.5, 7.1], [4.5, 4.5, 10.3], [6.75, 6.75, 10.36], [6.75, 6.75, 13.51], [4.5, 4.5, 13.51], [4.5, 4.5, 16.69], [6.75, 6.75, 16.69], [6.73, 6.76, 19.82], [4.48, 4.51, 19.92], [4.46, 4.56, 23.22], [6.74, 6.78, 22.88], [6.75, 11.24, 7.26], [4.5, 8.99, 7.1], [4.5, 9.0, 10.3], [6.75, 11.24, 10.36], [6.75, 11.24, 13.51], [4.5, 8.99, 13.51], [4.5, 8.99, 16.69], [6.75, 11.24, 16.69], [6.78, 11.23, 19.88], [4.46, 9.0, 19.84], [4.49, 9.11, 22.91], [6.82, 11.21, 23.05], [0.27, 6.78, 42.74], [2.42, 7.04, 43.32], [6.08, 8.24, 41.37], [8.38, 8.25, 41.27], [0.08, 7.1, 39.36], [8.38, 4.86, 39.41], [3.08, 5.98, 37.49], [8.38, 8.25, 37.49], [0.08, 7.11, 35.58], [2.38, 7.12, 35.58], [6.07, 8.23, 33.68], [8.38, 8.25, 33.68], [0.08, 7.11, 31.78], [8.38, 4.88, 31.78], [6.08, 8.24, 29.87], [8.38, 8.21, 29.85], [0.1, 7.08, 27.9], [8.33, 4.85, 27.94], [6.25, 7.88, 26.39], [8.44, 8.23, 25.97], [0.27, 0.03, 42.74], [2.42, 0.29, 43.32], [6.08, 1.5, 41.37], [8.38, 1.51, 41.27], [0.08, 0.35, 39.36], [8.38, 11.61, 39.41], [3.08, 12.73, 37.49], [8.38, 1.5, 37.49], [0.08, 0.36, 35.58], [2.38, 0.38, 35.58], [6.07, 1.49, 33.68], [8.38, 1.5, 33.68], [0.08, 0.36, 31.78], [8.38, 11.62, 31.78], [6.05, 1.48, 29.84], [8.36, 1.52, 29.9], [0.09, 0.33, 28.04], [8.32, 11.63, 28.04], [6.27, 1.45, 25.94], [8.57, 1.26, 26.03], [3.27, 9.02, 42.74], [5.41, 9.29, 43.32], [0.08, 10.49, 41.37], [2.38, 10.5, 41.27], [3.08, 9.34, 39.36], [2.39, 7.11, 39.41], [6.07, 8.23, 37.49], [2.38, 10.5, 37.49], [3.08, 9.36, 35.58], [5.38, 9.37, 35.58], [0.08, 10.48, 33.68], [2.38, 10.5, 33.68], [3.08, 9.36, 31.78], [2.38, 7.12, 31.78], [0.06, 10.44, 29.91], [2.37, 10.51, 29.92], [3.1, 9.32, 28.05], [2.38, 7.13, 28.0], [0.29, 10.21, 26.59], [2.46, 10.38, 26.14], [3.27, 2.28, 42.74], [5.41, 2.54, 43.32], [0.08, 3.75, 41.37], [2.38, 3.75, 41.27], [3.08, 2.6, 39.36], [2.39, 0.36, 39.41], [6.07, 1.49, 37.49], [2.38, 3.75, 37.49], [3.08, 2.61, 35.58], [5.38, 2.63, 35.58], [0.08, 3.73, 33.68], [2.38, 3.75, 33.68], [3.08, 2.61, 31.78], [2.38, 0.38, 31.78], [0.08, 3.75, 29.88], [2.39, 3.74, 29.87], [3.15, 2.68, 27.91], [2.38, 0.44, 28.07], [0.32, 3.32, 26.56], [2.43, 3.8, 26.05], [6.27, 11.27, 42.74], [8.41, 11.54, 43.32], [3.08, 12.74, 41.37], [5.38, 12.75, 41.27], [6.08, 11.59, 39.36], [5.39, 9.36, 39.41], [0.08, 10.48, 37.49], [5.38, 12.75, 37.49], [6.07, 11.6, 35.58], [8.38, 11.62, 35.58], [3.08, 12.73, 33.68], [5.38, 12.75, 33.68], [6.07, 11.6, 31.78], [5.38, 9.37, 31.78], [3.11, 12.72, 29.92], [5.4, 12.72, 29.83], [6.02, 11.66, 27.8], [5.41, 9.37, 27.93], [3.16, 12.47, 26.54], [5.28, 12.84, 25.92], [6.27, 4.53, 42.74], [8.41, 4.79, 43.32], [3.08, 5.99, 41.37], [5.38, 6.0, 41.27], [6.08, 4.85, 39.36], [5.39, 2.61, 39.41], [0.08, 3.73, 37.49], [5.38, 6.0, 37.49], [6.07, 4.86, 35.58], [8.38, 4.88, 35.58], [3.08, 5.98, 33.68], [5.38, 6.0, 33.68], [6.07, 4.86, 31.78], [5.38, 2.63, 31.78], [3.08, 5.96, 29.88], [5.39, 6.0, 29.87], [5.99, 4.83, 27.93], [5.44, 2.58, 27.87], [3.0, 6.04, 26.05], [5.31, 5.88, 26.02]], "largest_force_eV_per_A": 0.041}, "run_times": ["structure search with the learned potential PET-MAD and D3 (192 atoms): 311 s on 16 vCPUs (AMD EPYC).", "r²SCAN+rVV10 potentials and edges of a bulk crystal in our DFT code, 2 runs (2 atoms): 4 s each on 16 vCPUs (AMD EPYC).", "HSE06 band edges of a bulk crystal in our DFT code, 2 runs (2 atoms): 4 to 9 s each on 16 vCPUs (AMD EPYC, Intel Xeon).", "r²SCAN+rVV10 relaxation of a slab in our DFT code, 3 runs (72 to 192 atoms): 90 to 936 s each on 16 vCPUs (Intel Xeon).", "r²SCAN+rVV10 single point of a slab in our DFT code, 3 runs (72 to 192 atoms): 100 to 361 s each on 16 vCPUs (Intel Xeon)."]}